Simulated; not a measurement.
{"material": "amorphous Si₈₁Ta₁₉ oxynitride with 28% N", "family": "silicate, aluminate and oxynitride glasses", "design": {"Al": 0, "Mg": 0, "Sr": 0, "La": 0, "Y": 0, "Sc": 0, "Ta": 19, "Ti": 0, "nitrogen": 28}, "nominal_atomic_percent": {"Si": 28.54, "Ta": 6.7, "O": 46.63, "N": 18.13}, "method": "One small cell of this glass, which a learned potential quenched from the melt. r²SCAN in the DFT code relaxed the atoms without spin, in a cell whose volume the potential had set, and HSE06 was run on the result. A gap lies between a cell's highest filled and lowest empty levels at Γ, so tail and defect states count. The formation energy is from the elements' crystals and O₂ and N₂ molecules, with no correction. The quench is many orders of magnitude faster than any real melt's, and the glass has no hydrogen or pores, so a deposited film may be denser or lighter. This composition may crystallise, unmix or lose nitrogen when it is really melted.", "check_against_measurements": "None of these values has been checked against measurements.", "atoms_in_the_cell": {"N": 15, "O": 38, "Si": 24, "Ta": 5}, "shows_crystalline_order": false, "formation_energy_ev_per_atom": -2.274, "r2scan_gap_ev": 3.547, "hse06_gap_ev": 4.477, "relaxation": {"converged": true, "steps": 21, "energy_change_ev": -0.639, "largest_force_left_ev_per_angstrom": 0.055}, "structure_from_the_learned_potential": {"cubic_cell_side_angstrom": 10.48, "positions_angstrom": {"N": [[1.548, 9.559, 3.047], [5.976, 10.072, 6.109], [6.453, 9.851, 2.098], [10.395, 3.153, 5.298], [2.168, 3.147, 7.172], [8.756, 3.738, 2.88], [6.363, 4.11, 4.188], [8.538, 3.325, 9.782], [7.898, 5.975, 9.656], [2.73, 4.042, 1.676], [9.767, 4.976, 7.779], [4.627, 1.578, 1.399], [2.326, 0.239, 8.473], [4.26, 2.295, 9.155], [7.777, 0.334, 8.233]], "O": [[9.01, 5.724, 4.615], [4.702, 10.226, 9.814], [1.712, 5.22, 5.716], [7.108, 1.946, 2.535], [4.271, 4.448, 5.854], [1.987, 7.142, 1.525], [6.669, 4.984, 6.907], [6.593, 1.869, 10.213], [5.323, 1.081, 4.039], [2.667, 1.542, 3.016], [2.299, 9.439, 0.341], [0.043, 7.164, 6.123], [2.071, 2.001, 0.363], [8.108, 8.393, 0.405], [6.163, 7.181, 1.477], [10.152, 9.504, 5.021], [5.861, 2.466, 6.294], [8.539, 6.243, 1.902], [3.373, 8.19, 8.782], [7.836, 1.284, 5.12], [1.792, 1.067, 5.269], [8.515, 0.47, 0.8], [3.253, 5.779, 7.784], [0.157, 9.189, 7.633], [0.366, 5.371, 2.821], [4.344, 7.846, 6.355], [5.947, 4.312, 9.281], [5.605, 6.863, 8.438], [8.278, 8.59, 6.624], [5.586, 8.174, 4.052], [3.996, 8.665, 2.113], [0.206, 1.331, 7.202], [10.129, 0.975, 3.322], [6.578, 4.118, 1.294], [3.601, 9.819, 4.743], [10.393, 0.603, 9.541], [9.189, 9.148, 2.605], [0.127, 5.096, 10.422]], "Si": [[7.62, 6.869, 0.699], [2.413, 8.709, 1.786], [4.858, 8.958, 5.298], [9.308, 4.856, 9.382], [8.066, 9.591, 1.504], [10.38, 9.825, 3.451], [5.553, 8.394, 2.419], [5.851, 4.054, 5.758], [9.233, 5.355, 3.058], [4.125, 7.158, 7.811], [0.655, 0.114, 8.189], [5.81, 0.948, 2.489], [1.085, 2.232, 6.157], [7.018, 3.603, 2.79], [9.908, 8.599, 6.316], [6.209, 1.181, 5.403], [3.2, 9.627, 9.478], [3.055, 2.357, 1.662], [6.897, 3.519, 10.303], [2.477, 0.275, 4.02], [6.588, 5.568, 8.459], [2.893, 4.64, 6.64], [5.03, 1.303, 10.228], [7.329, 9.791, 7.079]], "Ta": [[1.463, 5.336, 1.327], [8.62, 1.297, 9.608], [2.509, 2.185, 8.957], [10.287, 5.261, 6.039], [9.133, 2.295, 4.135]]}}, "structure_relaxed_by_dft": {"cubic_cell_side_angstrom": 10.48, "positions_angstrom": {"N": [[1.505, 9.695, 2.924], [5.787, 10.184, 6.126], [6.413, 9.816, 2.104], [10.33, 3.151, 5.374], [2.341, 3.192, 6.988], [8.844, 3.635, 2.862], [6.761, 3.725, 4.398], [8.552, 3.294, 9.864], [7.889, 5.897, 9.721], [2.769, 4.106, 1.63], [9.828, 4.783, 7.839], [4.605, 1.581, 1.313], [2.4, 0.186, 8.456], [4.316, 2.192, 8.976], [7.874, 0.505, 8.126]], "O": [[9.042, 5.645, 4.642], [4.78, 10.18, 9.79], [1.703, 5.37, 5.719], [7.121, 1.854, 2.528], [4.365, 4.661, 5.613], [1.907, 7.215, 1.506], [6.679, 4.898, 6.993], [6.599, 1.847, 10.214], [5.213, 1.165, 3.942], [2.642, 1.618, 2.932], [2.366, 9.485, 0.319], [10.15, 7.118, 6.473], [2.149, 2.091, 0.192], [8.093, 8.313, 0.454], [6.184, 7.124, 1.597], [10.42, 9.233, 4.949], [5.546, 2.497, 6.337], [8.578, 6.154, 1.943], [3.409, 8.111, 8.843], [7.638, 1.132, 5.447], [1.729, 1.093, 5.181], [8.486, 0.384, 0.768], [3.351, 5.742, 7.719], [0.12, 9.301, 7.58], [0.432, 5.292, 2.9], [4.286, 7.89, 6.372], [5.906, 4.283, 9.373], [5.643, 6.83, 8.429], [8.252, 8.978, 6.318], [5.537, 8.206, 4.099], [3.969, 8.643, 2.127], [0.43, 1.485, 7.346], [9.876, 0.917, 3.621], [6.563, 4.08, 1.374], [3.531, 9.849, 4.668], [10.428, 0.589, 9.572], [9.159, 9.131, 2.625], [0.148, 5.06, 10.457]], "Si": [[7.625, 6.793, 0.772], [2.395, 8.746, 1.755], [4.783, 9.016, 5.318], [9.324, 4.794, 9.439], [8.03, 9.539, 1.512], [10.351, 9.822, 3.458], [5.521, 8.365, 2.466], [5.874, 4.038, 5.806], [9.297, 5.262, 3.1], [4.17, 7.144, 7.805], [0.712, 0.136, 8.223], [5.778, 0.935, 2.421], [1.154, 2.29, 6.116], [7.12, 3.49, 2.785], [9.842, 8.648, 6.318], [5.912, 1.259, 5.391], [3.278, 9.59, 9.464], [3.042, 2.413, 1.557], [6.919, 3.495, 10.358], [2.441, 0.343, 3.928], [6.573, 5.512, 8.534], [2.981, 4.715, 6.488], [5.047, 1.273, 10.153], [7.423, 10.302, 6.692]], "Ta": [[1.456, 5.367, 1.354], [8.653, 1.27, 9.602], [2.566, 2.151, 8.784], [10.301, 5.274, 6.13], [8.967, 2.375, 4.352]]}}, "run_times": ["a learned potential's quench at 7 K/ps in LAMMPS, 4 melts to a run, 4 runs (400 to 403 atoms): 3,954 to 4,031 s each on 4 vCPUs (Intel Xeon).", "a learned potential's quench of 6 small cells in LAMMPS (82 atoms): 208 s on 4 vCPUs (AMD EPYC).", "r²SCAN relaxation, 6 runs (77 to 82 atoms): 39 to 84 s each on 16 vCPUs (AMD EPYC).", "r²SCAN single point, 6 runs (77 to 82 atoms): 5 to 9 s each on 16 vCPUs (AMD EPYC, Intel Xeon).", "HSE06 single point, 6 runs (77 to 82 atoms): 11 to 20 s each on 16 vCPUs (AMD EPYC, Intel Xeon)."]}